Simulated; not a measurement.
{"formula": "Ra2InO3F", "space_group": "P4/nmm", "property": "Bader charges", "method": {"name": "r²SCAN, with Bader's analysis of the density", "program": "our DFT code", "known_error": "In our tests on over 100 crystals, our DFT code's and VASP's mean charges of an element differed by 0.01 e in the median, and by about 0.3 e at most, in perchlorates, where our DFT code's match a calculation with all the electrons."}, "notes": ["Sites are numbered by element in the order of the structure's list, and are given only where an element's atoms differ by 0.05 e or more.", "A Bader charge is not an oxidation state: in a salt it's usually smaller, and in an alloy it also counts how the atoms share the space.", "Our own script averages the atoms' charges, and gives any maximum of the density on a bond between two like atoms of a non-metal or metalloid to those atoms.", "The values leave out spin–orbit coupling.", "The remaining notes are on the crystal's structure and ground state.", "Nearly all the compounds of Ra from which the hull is built are copies of like elements' compounds, so a missing competing phase is likelier than usual.", "The gap of an oxide of Zn, Cd, In or tetravalent Sn in r²SCAN is often half the real one."], "structure": {"origin_choice": 2, "cell": {"a": 4.224, "c": 14.413}, "sites": [["Ra", "2c", 0.25, 0.25, 0.1024], ["Ra", "2c", 0.25, 0.25, 0.3804], ["In", "2c", 0.25, 0.25, 0.7674], ["O", "2c", 0.25, 0.25, 0.9141], ["O", "4f", 0.75, 0.25, 0.2571], ["F", "2c", 0.25, 0.25, 0.5782]], "relaxed_in": "r²SCAN", "starting_structure": "a guess, made by putting other elements into another crystal's structure, with its cell estimated from like compounds, by learned potentials and a fit to DFT's volumes"}, "values": {"mean_charges_e": {"Ra": 1.61, "In": 1.88, "O": -1.41, "F": -0.89}, "charges_of_unlike_sites_e": {"Ra1": 1.58, "Ra2": 1.65}, "mean_basin_volumes_Å3": {"Ra": 27.8, "In": 11.9, "O": 14.8, "F": 16.8}}, "ground_state": {"method": "r²SCAN", "program": "our DFT code", "energy_above_hull_meV_per_atom": 0, "magnetic_order": "none"}, "run_times": {"this_property": ["Our DFT code, r²SCAN single point with Bader charges (14 atoms, 243 k-points): 20 s on 4 vCPUs (Intel Xeon)."]}}